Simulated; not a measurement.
{"formula": "RbNa2GaO3", "space_group": "Cmcm", "property": "band gap", "method": {"name": "HSE06, without phonons or spin–orbit coupling, but for the values that name the coupling", "program": "dft", "known_error": "In our tests on crystals other than halides to which it gave 4 to 6 eV, HSE06 missed 14 measured band gaps by 0.4 eV on average, nearly always too narrow, and 28 edges of absorption by as much, either way."}, "structure": {"cell": {"a": 10.12, "b": 6.691, "c": 6.177}, "sites": [["Rb", "4c", 0, 0.345, 0.25], ["Na", "8e", 0.2313, 0, 0], ["Ga", "4c", 0, 0.8367, 0.25], ["O", "4a", 0, 0, 0], ["O", "8g", 0.1583, 0.7048, 0.25]], "relaxed_in": "r²SCAN", "starting_structure": "a guess, made by putting other elements into another crystal's structure, and relaxing or resizing it with learned potentials"}, "values": {"band_gap_eV": 4.31, "gap_type": "direct", "valence_top_at": "Γ", "conduction_bottom_at": "Γ", "least_direct_gap_eV": 4.31, "band_gap_with_spin_orbit_eV": 4.31}, "ground_state": {"method": "r²SCAN", "program": "dft", "energy_above_hull_meV_per_atom": 0, "band_gap_eV": 3.36, "magnetic_order": "none"}, "notes_on_the_results": {"notes": ["Spin–orbit coupling doesn't change the gap in r²SCAN on this structure, and so is taken not to change HSE06's."]}, "run_times": {"this_property": ["HSE06 single point with band energies (14 atoms, 3×3×3 k-mesh, bands at 6 k-points): 10 s on 16 vCPUs (AMD EPYC).", "r²SCAN+SOC single point with band energies (14 atoms, 48 k-points, with a search for the band edges over many further k-points): 12 s on 16 vCPUs (AMD EPYC).", "Together these used 5.9 vCPU-minutes.", "Of these, the runs added for a study of the band edges with spin–orbit coupling (methods run: r²SCAN+SOC) used 3.2 vCPU-minutes.", "A calculation may also rest on runs that weren't added for it."]}}